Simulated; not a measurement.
{"material": "I-4 Ti₃Ge(110) on R-3c Al₂O₃(01-12)", "family": "metals on semiconductors and insulators", "design": {"substrate": "Al2O3", "film": "Ti3Ge", "fit": 1}, "method": "One abrupt interface between two stoichiometric slabs in vacuum, at 0 K, with the film strained to the substrate. Indices are on the axes of each space group's standard setting. Each crystal was relaxed beforehand in r²SCAN+rVV10 in VASP. The learned potential PET-MAD ranked its faces and endings, and with D3 chose the arrangement, and but for magnetic metals and some other magnets set the film's thinning and inner displacements and each slab's far face, which DFT holds as they are. r²SCAN+rVV10 in our DFT code (PAW, 480 eV, dipole correction) relaxed up to 6 Å on each side of the interface, and the same atoms of each slab alone, for up to three pairs of endings. The values are those of the pair with the highest work of separation less the cost of its two cuts, which is the potential's less what the bare slabs gain in DFT. Band edges are those of the unstrained bulk crystals in HSE06, plus any spin–orbit shift from r²SCAN in VASP, lined up by the atoms' potentials in each slab's middle, and followed to the interface along any field there.", "check_against_measurements": {"summary": "The barriers were compared with published measurements on 249 pairs, whatever face was measured and with a pair's two barriers related by its measured gap, and were 0.45 eV off for electrons and 0.53 for holes (root mean square), with the largest misses on wide gaps. Their differences between two substrates under one metal beat predicting none, though for electrons only narrowly without the gaps of over 5 eV, but those between two metals on one substrate didn't: they were 0.44 eV off against 0.38, though 70% of those measured at 0.2 eV or more had the right sign. The works were compared with those of 62 pairs, mostly from liquid drops on ceramics or glass and then raised by 28% (the median by which the solid metals' calculated surface energies exceed their liquids' measured surface tensions), and were 0.76 J/m² too high on average, most of all on nitrides, SiC and diamond, and their differences were worse than predicting none (1.04 against 0.54 J/m²). The dipole is unchecked. Where two metals' barriers were calculated to differ by 0.65 eV or more, the measured difference was typically a third of that, so a ranking of metals is the calculation's, and may not hold in real contacts. The 25 electron barriers that were calculated at 0.6 eV or less, with 1.5 eV or more for holes, were 0.5 eV too low on average. About a fifth of the library was added after this comparison: most of its magnets, ordered alloys and semimetals, every crystal of over 24 atoms, and those with Pr, Nd or a noble gas. Eleven electron barriers with those metals, seven of them Cr's, were then 0.77 eV off, or 0.43 without Cr on BN, which was 2.2 eV too low. Three more were stopped unfinished.", "properties": {"electron barrier": {"bar": "missed, with an error in a change of substrate of 0.63 eV, against a bar of 0.40 and 1.31 for predicting no change", "least_change_taken_as_resolved": "0.65 eV"}, "hole barrier": {"bar": "missed, with an error in a change of substrate of 0.80 eV, against a bar of 0.40 and 1.71 for predicting no change", "least_change_taken_as_resolved": "0.8 eV"}}, "failed": {"a barrier's change between two metals on one substrate": "an error of 0.44 eV, against a bar of 0.40 and 0.38 for predicting no change", "work of separation": "an error in a change of 1.04 J/m², against a bar of 0.45 and 0.54 for predicting no change"}}, "known_limit": "Against measurements of liquid metals on crystals with a gap, this method's works of separation did worse than predicting no change. They are those of ideal, clean faces, and can be many times the measured ones, above all on diamond, SiC and nitrides. Our DFT code often warns that a k-mesh, which is shifted off Γ, lacks the crystal's symmetry. For 107 bulk crystals with that warning, the HSE06 gaps were within 0.1 eV of VASP's. Its effect on the slabs is untested.", "warnings": ["Nothing tests how far the two crystals would react in time, or whether this interface could be grown. Other faces, endings or oxygen contents can give very different values."], "substrate": {"formula": "Al2O3", "space_group": "R-3c", "lattice_lengths_A": [4.749, 4.749, 12.952], "face": "(01-12)", "cells_in_the_ending": 1, "outer_planes_before_relaxing": "O₂, Al₂ at 0.4 Å, O₂ at 1.1 Å, Al₂ at 1.8 Å", "on_the_relaxed_bare_face": "each element's outermost atom lies at a depth of 0.0 Å for O and 0.4 Å for Al", "hse06_gap_eV": 8.2, "r2scan_rvv10_gap_without_spin_orbit_coupling_eV": 7.18, "spin_orbit_coupling_included": false, "bare_ionisation_energy_eV": 8.26, "bare_electron_affinity_eV": 0.06}, "film": {"formula": "Ti3Ge", "space_group": "I-4", "lattice_lengths_A": [10.184, 10.184, 5.129], "face": "(110)", "cells_in_the_ending": 1, "outer_planes_before_relaxing": "Ti₂, TiGe at 0.5 Å, Ge at 1.1 Å, Ti at 1.5 Å", "on_the_relaxed_bare_face": "each element's outermost atom lies at a depth of 0.0 Å for Ti and 0.1 Å for Ge", "note": "The lattice lengths are the unstrained crystal's, and the bare levels the strained film's.", "bare_work_function_eV": 3.71}, "fit": "2 cells of Ti₃Ge(110) on 3 of Al₂O₃(01-12), with [001] along [01-1-1], in 72.9 Å² and 214 atoms; the film is strained by −0.3% and −1.1% in the plane and +0.5% along its normal", "values": {"electron_barrier_eV": 3.07, "hole_barrier_eV": 5.12, "work_of_separation_J_per_m2": 2.43, "shortest_distance_across_A": 2.03, "interface_dipole_eV": 0.57}, "standard_errors": {}, "definitions": {"electron_barrier_eV": "The substrate's conduction edge less the Fermi level.", "hole_barrier_eV": "The Fermi level less the substrate's valence edge.", "work_of_separation_J_per_m2": "The energy to part the interface into two relaxed slabs, with the film still strained.", "shortest_distance_across_A": "The shortest distance between an atom of the substrate and one of the film.", "interface_dipole_eV": "How far joining raises the film's levels against the substrate's, from where a common vacuum level puts them."}, "search": ["the learned potential PET-MAD, with D3's dispersion, relaxed 32 placings, and has a work of separation of 2.56 J/m² for this one", "Al₂O₃ ends, before relaxing and in one cell of its face, in O₂, Al₂ at 0.4 Å, O₂ at 1.1 Å, Al₂ at 1.8 Å", "Ti₃Ge ends, before relaxing and in one cell of its face, in Ti₂, TiGe at 0.5 Å, Ge at 1.1 Å, Ti at 1.5 Å"], "other_endings": [], "bonding": "shortest distance across 2.03 Å (Ti–O, the film's atom first); contacts within 1.17 times their covalent radii and 0.7 Å of both atoms' shortest: Ti–O 11.0 per nm² at 2.03–2.37 Å, Ti–Al 5.5 per nm² at 2.66–3.23 Å, Ge–Al 4.1 per nm² at 2.70–2.82 Å", "structure": {"cell_A": [[0.0, 5.115, 0.0], [-14.247, 0.0, 0.0], [0.0, 0.0, 44.8]], "symbols": "O O Al Al O O Al Al O O O O Al Al O O Al Al O O O O Al Al O O Al Al O O O O Al Al O O Al Al O O O O Al Al O O Al Al O O O O Al Al O O Al Al O O O O Al Al O O Al Al O O O O Al Al O O Al Al O O O O Al Al O O Al Al O O O O Al Al O O Al Al O O O O Al Al O O Al Al O O O O Al Al O O Al Al O O O O Al Al O O Al Al O O O O Al Al O O Al Al O O O O Al Al O O Al Al O O Ti Ti Ge Ti Ge Ti Ti Ti Ti Ti Ti Ge Ti Ge Ti Ti Ti Ti Ge Ti Ge Ti Ti Ti Ti Ti Ti Ge Ti Ge Ti Ti Ti Ti Ge Ti Ge Ti Ti Ti Ti Ti Ti Ge Ti Ge Ti Ti Ti Ti Ge Ti Ge Ti Ti Ti Ti Ti Ti Ge Ti Ge Ti Ti", "substrate_atoms": 150, "positions_from_the_learned_potential_A": [[-6.36, 1.02, 7.26], [-5.51, 3.57, 7.26], [-4.88, 0.12, 7.67], [-6.99, 2.68, 7.67], [-8.05, 4.15, 8.17], [-8.57, 1.6, 8.17], [-7.14, 0.47, 8.95], [-9.48, 3.03, 8.95], [-5.48, 4.85, 9.4], [-6.39, 2.29, 9.4], [-8.76, 3.12, 10.68], [-7.86, 0.56, 10.68], [-7.12, 2.35, 11.06], [-4.75, 4.91, 11.06], [-5.67, 1.23, 11.77], [-6.2, 3.79, 11.77], [-9.5, 2.68, 12.48], [-7.12, 0.12, 12.48], [-7.85, 1.91, 12.83], [-8.77, 4.47, 12.83], [-6.4, 0.21, 14.18], [-5.48, 2.76, 14.18], [-4.75, 4.55, 14.53], [-7.12, 2.0, 14.53], [-8.04, 3.44, 15.24], [-8.58, 0.88, 15.24], [-7.12, 4.88, 15.95], [-9.5, 2.32, 15.95], [-5.48, 4.11, 16.3], [-6.4, 1.56, 16.3], [-8.77, 2.41, 17.65], [-7.85, 4.97, 17.65], [-7.12, 1.64, 18.0], [-4.75, 4.2, 18.0], [-5.66, 0.53, 18.72], [-6.2, 3.08, 18.72], [-9.49, 1.97, 19.41], [-7.12, 4.53, 19.42], [-7.85, 1.21, 19.79], [-8.76, 3.76, 19.79], [-6.41, 4.62, 21.12], [-5.45, 2.05, 21.11], [-4.82, 3.82, 21.47], [-7.11, 1.3, 21.46], [-8.02, 2.71, 22.3], [-8.6, 0.17, 22.23], [-7.19, 4.32, 23.07], [-9.51, 1.64, 22.9], [-5.55, 3.32, 23.27], [-6.41, 0.87, 23.18], [-1.61, 1.02, 7.26], [-0.77, 3.57, 7.26], [-0.13, 0.12, 7.67], [-2.24, 2.68, 7.67], [-3.3, 4.15, 8.17], [-3.82, 1.6, 8.17], [-2.39, 0.47, 8.95], [-4.73, 3.03, 8.95], [-0.73, 4.85, 9.4], [-1.64, 2.29, 9.4], [-4.01, 3.12, 10.68], [-3.11, 0.56, 10.68], [-2.37, 2.35, 11.06], [-0.0, 4.91, 11.06], [-0.92, 1.23, 11.77], [-1.45, 3.79, 11.77], [-4.75, 2.68, 12.48], [-2.37, 0.12, 12.48], [-3.1, 1.91, 12.83], [-4.02, 4.47, 12.83], [-1.65, 0.21, 14.18], [-0.73, 2.76, 14.18], [-0.0, 4.55, 14.53], [-2.37, 2.0, 14.53], [-3.29, 3.44, 15.24], [-3.83, 0.88, 15.24], [-2.37, 4.88, 15.95], [-4.75, 2.32, 15.95], [-0.73, 4.11, 16.3], [-1.65, 1.56, 16.3], [-4.02, 2.41, 17.65], [-3.1, 4.97, 17.65], [-2.37, 1.64, 18.0], [-0.0, 4.2, 18.0], [-0.92, 0.53, 18.72], [-1.46, 3.08, 18.72], [-4.74, 1.97, 19.41], [-2.38, 4.53, 19.41], [-3.1, 1.2, 19.8], [-4.02, 3.76, 19.8], [-1.67, 4.61, 21.12], [-0.72, 2.05, 21.13], [-0.02, 3.85, 21.47], [-2.32, 1.26, 21.47], [-3.29, 2.65, 22.28], [-3.84, 0.09, 22.28], [-2.36, 4.13, 22.91], [-4.75, 1.58, 22.91], [-0.72, 3.42, 23.19], [-1.58, 0.76, 23.3], [-11.11, 1.02, 7.26], [-10.26, 3.57, 7.26], [-9.63, 0.12, 7.67], [-11.74, 2.68, 7.67], [-12.8, 4.15, 8.17], [-13.32, 1.6, 8.17], [-11.89, 0.47, 8.95], [-14.23, 3.03, 8.95], [-10.23, 4.85, 9.4], [-11.14, 2.29, 9.4], [-13.51, 3.12, 10.68], [-12.61, 0.56, 10.68], [-11.87, 2.35, 11.06], [-9.5, 4.91, 11.06], [-10.42, 1.23, 11.77], [-10.95, 3.79, 11.77], [-14.25, 2.68, 12.48], [-11.87, 0.12, 12.48], [-12.6, 1.91, 12.83], [-13.52, 4.47, 12.83], [-11.15, 0.21, 14.18], [-10.23, 2.76, 14.18], [-9.5, 4.55, 14.53], [-11.87, 2.0, 14.53], [-12.79, 3.44, 15.24], [-13.33, 0.88, 15.24], [-11.87, 4.88, 15.95], [-14.25, 2.32, 15.95], [-10.23, 4.11, 16.3], [-11.15, 1.56, 16.3], [-13.52, 2.41, 17.65], [-12.6, 4.97, 17.65], [-11.87, 1.64, 18.0], [-9.5, 4.2, 18.0], [-10.42, 0.53, 18.72], [-10.95, 3.08, 18.72], [-0.0, 1.97, 19.42], [-11.88, 4.53, 19.41], [-12.61, 1.2, 19.79], [-13.52, 3.77, 19.79], [-11.16, 4.6, 21.1], [-10.2, 2.06, 21.1], [-9.5, 3.85, 21.47], [-11.86, 1.29, 21.46], [-12.78, 2.72, 22.22], [-13.35, 0.15, 22.3], [-11.84, 4.18, 22.9], [-14.2, 1.76, 23.05], [-10.21, 3.39, 23.18], [-11.13, 0.83, 23.15], [-13.9, 2.27, 37.54], [-2.22, 3.55, 37.46], [-1.78, 0.97, 37.39], [-11.44, 3.63, 36.99], [-11.81, 1.09, 36.76], [-14.04, 4.64, 36.18], [-2.75, 4.86, 35.09], [-1.28, 2.51, 35.04], [-12.81, 2.5, 34.68], [-11.34, 4.85, 34.57], [-0.1, 4.68, 33.45], [-2.26, 1.17, 33.0], [-2.66, 3.71, 32.46], [-12.38, 0.91, 32.46], [-11.84, 3.51, 32.05], [-0.17, 2.36, 31.92], [-13.96, 4.91, 30.51], [-2.29, 0.94, 30.38], [-1.75, 3.48, 29.97], [-11.47, 1.12, 29.98], [-11.84, 3.71, 29.44], [-14.02, 2.15, 29.0], [-2.83, 2.22, 27.77], [-1.22, 5.06, 27.79], [-12.83, 0.04, 27.55], [-11.16, 2.26, 27.42], [-14.22, 2.13, 26.23], [-2.17, 3.67, 25.75], [-2.36, 1.07, 25.17], [-12.19, 3.66, 25.54], [-11.76, 1.06, 25.04], [-0.07, 4.82, 24.71], [-6.77, 4.83, 37.54], [-9.34, 1.0, 37.46], [-8.91, 3.52, 37.39], [-4.32, 1.07, 36.99], [-4.68, 3.64, 36.76], [-6.91, 2.09, 36.18], [-9.87, 2.3, 35.09], [-8.4, 5.06, 35.04], [-5.69, 5.06, 34.68], [-4.22, 2.29, 34.57], [-7.23, 2.12, 33.45], [-9.38, 3.73, 33.0], [-9.79, 1.15, 32.46], [-5.25, 3.47, 32.46], [-4.71, 0.95, 32.05], [-7.29, 4.91, 31.92], [-6.84, 2.36, 30.51], [-9.41, 3.5, 30.38], [-8.87, 0.92, 29.97], [-4.34, 3.68, 29.98], [-4.73, 1.15, 29.46], [-6.9, 4.72, 28.99], [-9.92, 4.83, 27.74], [-8.35, 2.5, 27.76], [-5.73, 2.61, 27.57], [-4.05, 4.77, 27.49], [-7.07, 4.71, 26.23], [-9.18, 1.13, 25.66], [-9.59, 3.63, 25.14], [-4.87, 1.15, 25.63], [-4.66, 3.7, 25.05], [-7.03, 2.28, 24.72]], "relaxed_positions_A": [[-6.36, 1.02, 7.26], [-5.51, 3.57, 7.26], [-4.88, 0.12, 7.67], [-6.99, 2.68, 7.67], [-8.05, 4.15, 8.17], [-8.57, 1.6, 8.17], [-7.14, 0.47, 8.95], [-9.48, 3.03, 8.95], [-5.48, 4.85, 9.4], [-6.39, 2.29, 9.4], [-8.76, 3.12, 10.68], [-7.86, 0.56, 10.68], [-7.12, 2.35, 11.06], [-4.75, 4.91, 11.06], [-5.67, 1.23, 11.77], [-6.2, 3.79, 11.77], [-9.5, 2.68, 12.48], [-7.12, 0.12, 12.48], [-7.85, 1.91, 12.83], [-8.77, 4.47, 12.83], [-6.4, 0.21, 14.18], [-5.48, 2.76, 14.18], [-4.75, 4.55, 14.53], [-7.12, 2.0, 14.53], [-8.04, 3.44, 15.24], [-8.58, 0.88, 15.24], [-7.12, 4.88, 15.95], [-9.5, 2.32, 15.95], [-5.48, 4.11, 16.3], [-6.4, 1.56, 16.3], [-8.77, 2.41, 17.65], [-7.85, 4.97, 17.65], [-7.12, 1.64, 18.0], [-4.75, 4.2, 18.0], [-5.67, 0.53, 18.71], [-6.2, 3.09, 18.71], [-9.5, 1.97, 19.42], [-7.12, 4.53, 19.43], [-7.85, 1.21, 19.78], [-8.76, 3.76, 19.79], [-6.41, 4.61, 21.12], [-5.46, 2.05, 21.11], [-4.8, 3.82, 21.48], [-7.11, 1.29, 21.48], [-8.02, 2.72, 22.3], [-8.6, 0.18, 22.23], [-7.18, 4.32, 23.08], [-9.53, 1.64, 22.91], [-5.54, 3.33, 23.29], [-6.42, 0.89, 23.18], [-1.61, 1.02, 7.26], [-0.77, 3.57, 7.26], [-0.13, 0.12, 7.67], [-2.24, 2.68, 7.67], [-3.3, 4.15, 8.17], [-3.82, 1.6, 8.17], [-2.39, 0.47, 8.95], [-4.73, 3.03, 8.95], [-0.73, 4.85, 9.4], [-1.64, 2.29, 9.4], [-4.01, 3.12, 10.68], [-3.11, 0.56, 10.68], [-2.37, 2.35, 11.06], [-0.0, 4.91, 11.06], [-0.92, 1.23, 11.77], [-1.45, 3.79, 11.77], [-4.75, 2.68, 12.48], [-2.37, 0.12, 12.48], [-3.1, 1.91, 12.83], [-4.02, 4.47, 12.83], [-1.65, 0.21, 14.18], [-0.73, 2.76, 14.18], [0.0, 4.55, 14.53], [-2.37, 2.0, 14.53], [-3.29, 3.44, 15.24], [-3.83, 0.88, 15.24], [-2.37, 4.88, 15.95], [-4.75, 2.32, 15.95], [-0.73, 4.11, 16.3], [-1.65, 1.56, 16.3], [-4.02, 2.41, 17.65], [-3.1, 4.97, 17.65], [-2.37, 1.64, 18.0], [0.0, 4.2, 18.0], [-0.92, 0.53, 18.71], [-1.46, 3.09, 18.71], [-4.74, 1.97, 19.42], [-2.38, 4.52, 19.42], [-3.1, 1.2, 19.79], [-4.02, 3.75, 19.79], [-1.67, 4.61, 21.11], [-0.72, 2.05, 21.12], [-0.01, 3.85, 21.47], [-2.33, 1.26, 21.48], [-3.3, 2.66, 22.25], [-3.83, 0.1, 22.24], [-2.38, 4.13, 22.92], [-4.75, 1.57, 22.91], [-0.72, 3.44, 23.17], [-1.59, 0.77, 23.3], [-11.11, 1.02, 7.26], [-10.26, 3.57, 7.26], [-9.63, 0.12, 7.67], [-11.74, 2.68, 7.67], [-12.8, 4.15, 8.17], [-13.32, 1.6, 8.17], [-11.89, 0.47, 8.95], [-14.23, 3.03, 8.95], [-10.23, 4.85, 9.4], [-11.14, 2.29, 9.4], [-13.51, 3.12, 10.68], [-12.61, 0.56, 10.68], [-11.87, 2.35, 11.06], [-9.5, 4.91, 11.06], [-10.42, 1.23, 11.77], [-10.95, 3.79, 11.77], [-14.25, 2.68, 12.48], [-11.87, 0.12, 12.48], [-12.6, 1.91, 12.83], [-13.52, 4.47, 12.83], [-11.15, 0.21, 14.18], [-10.23, 2.76, 14.18], [-9.5, 4.55, 14.53], [-11.87, 2.0, 14.53], [-12.79, 3.44, 15.24], [-13.33, 0.88, 15.24], [-11.87, 4.88, 15.95], [-14.25, 2.32, 15.95], [-10.23, 4.11, 16.3], [-11.15, 1.56, 16.3], [-13.52, 2.41, 17.65], [-12.6, 4.97, 17.65], [-11.87, 1.64, 18.0], [-9.5, 4.2, 18.0], [-10.42, 0.53, 18.71], [-10.95, 3.09, 18.71], [-0.01, 1.97, 19.43], [-11.87, 4.53, 19.42], [-12.61, 1.2, 19.79], [-13.52, 3.77, 19.78], [-11.15, 4.61, 21.11], [-10.21, 2.06, 21.11], [-9.49, 3.85, 21.49], [-11.87, 1.29, 21.48], [-12.78, 2.74, 22.2], [-13.35, 0.16, 22.29], [-11.83, 4.18, 22.89], [-14.19, 1.77, 23.06], [-10.2, 3.4, 23.2], [-11.15, 0.85, 23.17], [-13.91, 2.26, 37.57], [-2.23, 3.54, 37.5], [-1.8, 0.95, 37.43], [-11.46, 3.62, 37.02], [-11.82, 1.07, 36.79], [-14.05, 4.63, 36.21], [-2.76, 4.84, 35.13], [-1.29, 2.49, 35.08], [-12.82, 2.49, 34.71], [-11.35, 4.83, 34.61], [-0.12, 4.67, 33.49], [-2.27, 1.16, 33.03], [-2.67, 3.69, 32.49], [-12.39, 0.9, 32.49], [-11.85, 3.5, 32.09], [-0.18, 2.34, 31.96], [-13.97, 4.9, 30.54], [-2.3, 0.93, 30.42], [-1.76, 3.47, 30.01], [-11.48, 1.11, 30.01], [-11.85, 3.69, 29.48], [-14.03, 2.12, 29.03], [-2.84, 2.21, 27.79], [-1.24, 5.05, 27.8], [-12.84, 0.03, 27.58], [-11.17, 2.26, 27.43], [-14.25, 2.08, 26.28], [-2.15, 3.64, 25.74], [-2.39, 1.05, 25.16], [-12.24, 3.57, 25.49], [-11.79, 0.95, 25.09], [-0.08, 4.79, 24.7], [-6.79, 4.81, 37.57], [-9.35, 0.98, 37.5], [-8.92, 3.51, 37.43], [-4.33, 1.06, 37.02], [-4.7, 3.63, 36.79], [-6.92, 2.07, 36.21], [-9.89, 2.29, 35.13], [-8.41, 5.05, 35.08], [-5.7, 5.04, 34.71], [-4.23, 2.27, 34.61], [-7.24, 2.11, 33.49], [-9.4, 3.72, 33.03], [-9.8, 1.14, 32.49], [-5.27, 3.46, 32.49], [-4.73, 0.94, 32.09], [-7.31, 4.9, 31.96], [-6.85, 2.34, 30.54], [-9.43, 3.48, 30.42], [-8.88, 0.91, 30.01], [-4.35, 3.67, 30.01], [-4.75, 1.14, 29.51], [-6.92, 4.68, 29.04], [-9.91, 4.82, 27.79], [-8.38, 2.49, 27.78], [-5.73, 2.6, 27.59], [-4.02, 4.77, 27.55], [-7.1, 4.68, 26.29], [-9.2, 1.09, 25.66], [-9.6, 3.61, 25.17], [-4.9, 1.09, 25.63], [-4.64, 3.63, 25.09], [-7.04, 2.24, 24.75]], "largest_force_eV_per_A": 0.022}, "run_times": ["structure search with the learned potential PET-MAD and D3 (214 atoms): 496 s on 16 vCPUs (Intel Xeon).", "r²SCAN+rVV10 potentials and edges of a bulk crystal in our DFT code (10 atoms): 8 s on 16 vCPUs (AMD EPYC).", "HSE06 band edges of a bulk crystal in our DFT code (10 atoms): 20 s on 16 vCPUs (Intel Xeon).", "r²SCAN+rVV10 relaxation of a slab in our DFT code, 3 runs (64 to 214 atoms): 115 to 940 s each on 16 vCPUs (AMD EPYC, Intel Xeon).", "r²SCAN+rVV10 single point of a slab in our DFT code, 3 runs (64 to 214 atoms): 42 to 302 s each on 16 vCPUs (AMD EPYC)."]}